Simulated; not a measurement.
{"series": "Paramagnetic pairs with an interstitial H in 3C-SiC, at the charge 0", "what_changes": "its partner (a small v is a vacancy)", "about": "These values are gathered from the members' own records, and the series may have further members that aren't given here. A pair of members is compared in the methods that have both. The methods disagree on it if two put it in opposite orders, each by more than any stated margin, and it's otherwise too close to tell if one is within that margin. Signs are counted likewise. A percentage is null where the mean size is within the margin. Agreement between methods doesn't show that they're right.", "quantities": [{"quantity": "the principal hyperfine coupling of ¹³C, for the shell and along the axis where it's largest in HSE06, in MHz", "methods_and_checks": ["These are calculated by DFT in VASP, in HSE06, a dielectric-dependent PBE0, r²SCAN and PBEsol, all at HSE06's static structure, with no spin–orbit coupling. Even in the hybrids, a small isotropic part can be off by tens of per cent or more for that reason, as each record's tests on radicals show. Each cell has one k-point. For the same spin density a coupling goes as 1/S. Against measured couplings, HSE06's median error in size was 7% for nuclei other than transition-metal guests' own, which passed our check, and 39% for those, which missed it: d³ and d⁵ ions were too small, and the d⁷ and d⁸ ions of Co, Ni and Cu too large."], "members": [{"member": "C_Si, S = 1/2", "note": "its own record has a further note", "HSE06": 190.0, "DD-PBE0": 166.0, "r²SCAN": 234.0}, {"member": "v_C, S = 1/2", "note": "no value for PBEsol, whose state differs from HSE06's; its own record has a further note", "HSE06": 35.7, "DD-PBE0": 34.6, "r²SCAN": 40.3}, {"member": "v_Si, S = 3/2", "note": "another state is lower; its own record has a further note", "HSE06": 76.2, "DD-PBE0": 72.9, "r²SCAN": 94.3}]}, {"quantity": "the principal hyperfine coupling of ²⁹Si, for the shell and along the axis where it's largest in HSE06, in MHz", "methods_and_checks": ["These are calculated by DFT in VASP, in HSE06, a dielectric-dependent PBE0, r²SCAN and PBEsol, all at HSE06's static structure, with no spin–orbit coupling. Even in the hybrids, a small isotropic part can be off by tens of per cent or more for that reason, as each record's tests on radicals show. Each cell has one k-point. For the same spin density a coupling goes as 1/S. Against measured couplings, HSE06's median error in size was 7% for nuclei other than transition-metal guests' own, which passed our check, and 39% for those, which missed it: d³ and d⁵ ions were too small, and the d⁷ and d⁸ ions of Co, Ni and Cu too large."], "members": [{"member": "C_Si, S = 1/2", "note": "its own record has a further note", "HSE06": -52.8, "DD-PBE0": -48.7, "r²SCAN": -52.5}, {"member": "v_C, S = 1/2", "note": "no value for PBEsol, whose state differs from HSE06's; its own record has a further note", "HSE06": -348.0, "DD-PBE0": -332.0, "r²SCAN": -358.0}, {"member": "v_Si, S = 3/2", "note": "another state is lower; its own record has a further note", "HSE06": 11.3, "DD-PBE0": 10.4, "r²SCAN": 11.3}]}]}